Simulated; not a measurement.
{"material": "I4/mcm CoSn₂(101) on R-3 In₆WO₁₂(12-3-1)", "family": "metals on semiconductors and insulators", "design": {"substrate": "In6WO12", "film": "CoSn2", "fit": 1}, "method": "One abrupt interface between two stoichiometric slabs in vacuum, at 0 K, with the film strained to the substrate. Indices are on the axes of each space group's standard setting. Each crystal was relaxed beforehand in r²SCAN+rVV10 in VASP. The learned potential PET-MAD ranked its faces and endings, and with D3 chose the arrangement, and but for magnetic metals and some other magnets set the film's thinning and inner displacements and each slab's far face, which DFT holds as they are. r²SCAN+rVV10 in our DFT code (PAW, 480 eV, dipole correction) relaxed up to 6 Å on each side of the interface, and the same atoms of each slab alone, for up to three pairs of endings. The values are those of the pair with the highest work of separation less the cost of its two cuts, which is the potential's less what the bare slabs gain in DFT. Band edges are those of the unstrained bulk crystals in HSE06, plus any spin–orbit shift from r²SCAN in VASP, lined up by the atoms' potentials in each slab's middle, and followed to the interface along any field there.", "check_against_measurements": {"summary": "The barriers were compared with published measurements on 249 pairs, whatever face was measured and with a pair's two barriers related by its measured gap, and were 0.45 eV off for electrons and 0.53 for holes (root mean square), with the largest misses on wide gaps. Their differences between two substrates under one metal beat predicting none, though for electrons only narrowly without the gaps of over 5 eV, but those between two metals on one substrate didn't: they were 0.44 eV off against 0.38, though 70% of those measured at 0.2 eV or more had the right sign. The works were compared with those of 62 pairs, mostly from liquid drops on ceramics or glass and then raised by 28% (the median by which the solid metals' calculated surface energies exceed their liquids' measured surface tensions), and were 0.76 J/m² too high on average, most of all on nitrides, SiC and diamond, and their differences were worse than predicting none (1.04 against 0.54 J/m²). The dipole is unchecked. Where two metals' barriers were calculated to differ by 0.65 eV or more, the measured difference was typically a third of that, so a ranking of metals is the calculation's, and may not hold in real contacts. The 25 electron barriers that were calculated at 0.6 eV or less, with 1.5 eV or more for holes, were 0.5 eV too low on average. About a fifth of the library was added after this comparison: most of its magnets, ordered alloys and semimetals, every crystal of over 24 atoms, and those with Pr, Nd or a noble gas. Eleven electron barriers with those metals, seven of them Cr's, were then 0.77 eV off, or 0.43 without Cr on BN, which was 2.2 eV too low. Three more were stopped unfinished.", "properties": {"electron barrier": {"bar": "missed, with an error in a change of substrate of 0.63 eV, against a bar of 0.40 and 1.31 for predicting no change", "least_change_taken_as_resolved": "0.65 eV"}, "hole barrier": {"bar": "missed, with an error in a change of substrate of 0.80 eV, against a bar of 0.40 and 1.71 for predicting no change", "least_change_taken_as_resolved": "0.8 eV"}}, "failed": {"a barrier's change between two metals on one substrate": "an error of 0.44 eV, against a bar of 0.40 and 0.38 for predicting no change", "work of separation": "an error in a change of 1.04 J/m², against a bar of 0.45 and 0.54 for predicting no change"}}, "known_limit": "Against measurements of liquid metals on crystals with a gap, this method's works of separation did worse than predicting no change. They are those of ideal, clean faces, and can be many times the measured ones, above all on diamond, SiC and nitrides.", "warnings": ["Nothing tests how far the two crystals would react in time, or whether this interface could be grown. Other faces, endings or oxygen contents can give very different values."], "caution": "Some of these results are doubtful; see the notes after them.", "substrate": {"formula": "In6WO12", "space_group": "R-3", "lattice_lengths_A": [9.497, 9.497, 8.948], "face": "(12-3-1)", "cells_in_the_ending": 1, "outer_planes_before_relaxing": "O, O at 0.8 Å, O₃ at 1.2 Å, In₃WO at 1.7 Å (the cut goes through a plane of O₂, and leaves it partly filled, with O)", "on_the_relaxed_bare_face": "each element's outermost atom lies at a depth of 0.0 Å for O, 1.5 Å for W and 1.6 Å for In", "hse06_gap_eV": 3.72, "r2scan_rvv10_gap_without_spin_orbit_coupling_eV": 2.7, "spin_orbit_coupling_included": true, "bare_ionisation_energy_eV": 7.98, "bare_electron_affinity_eV": 4.26}, "film": {"formula": "CoSn2", "space_group": "I4/mcm", "lattice_lengths_A": [6.29, 6.29, 5.416], "face": "(101)", "cells_in_the_ending": 1, "outer_planes_before_relaxing": "Sn, Co at 0.3 Å, Sn at 0.7 Å, Sn at 2.1 Å", "on_the_relaxed_bare_face": "each element's outermost atom lies at a depth of 0.0 Å for Sn and 0.5 Å for Co", "note": "The lattice lengths are the unstrained crystal's, and the bare levels the strained film's.", "bare_work_function_eV": 4.45}, "fit": "3 cells of CoSn₂(101) on 1 of In₆WO₁₂(12-3-1), with [010] along [1-10-1], in 79.3 Å² and 187 atoms; the film is strained by +2.3% and −0.9% in the plane and −0.6% along its normal", "values": {"electron_barrier_eV": 0.46, "hole_barrier_eV": 3.26, "work_of_separation_J_per_m2": 1.01, "shortest_distance_across_A": 1.9, "interface_dipole_eV": -0.26}, "standard_errors": {"work_of_separation_J_per_m2": 0.01, "electron_barrier_eV": 0.11, "hole_barrier_eV": 0.11, "interface_dipole_eV": 0.01, "shortest_distance_across_A": 0.04}, "definitions": {"electron_barrier_eV": "The substrate's conduction edge less the Fermi level.", "hole_barrier_eV": "The Fermi level less the substrate's valence edge.", "work_of_separation_J_per_m2": "The energy to part the interface into two relaxed slabs, with the film still strained.", "shortest_distance_across_A": "The shortest distance between an atom of the substrate and one of the film.", "interface_dipole_eV": "How far joining raises the film's levels against the substrate's, from where a common vacuum level puts them.", "standard_errors": "Rough allowances for tied endings, a field in a slab, charge in r²SCAN's bands or a semimetal's gap on the k-mesh. They aren't statistical, and leave out the method's own error."}, "search": ["the learned potential PET-MAD, with D3's dispersion, relaxed 32 placings of 2 pairs of endings, and has a work of separation of 1.10 J/m² for this one", "In₆WO₁₂ ends, before relaxing and in one cell of its face, in O, O at 0.8 Å, O₃ at 1.2 Å, In₃WO at 1.7 Å (the cut goes through a plane of O₂, and leaves it partly filled, with O)", "CoSn₂ ends, before relaxing and in one cell of its face, in Sn, Co at 0.3 Å, Sn at 0.7 Å, Sn at 2.1 Å"], "other_endings": ["in the same DFT with In₆WO₁₂ ending in O₂, O₃ at 0.4 Å, In₃WO at 0.9 Å, In₃O at 1.3 Å, which ranks 0.00 J/m² behind: electron barrier 0.23 eV, hole barrier 3.49 eV, dipole −0.28 eV and work of separation 0.99 J/m², with a bare ionisation energy of 8.22 eV for In₆WO₁₂ and Co–O nearest across (its joined cell's furthest atom, of In, moved 0.79 Å; less sure, for charge in r²SCAN's own bands)", "another pair of endings ties with the first, in this ranking or in the potential's alone, so its values could have come first"], "bonding": "shortest distance across 1.90 Å (Co–O, the film's atom first); contacts within 1.17 times their covalent radii and 0.7 Å of both atoms' shortest: Co–O 3.8 per nm² at 1.90–2.08 Å, Sn–O 2.5 per nm² at 2.19–2.32 Å, Sn–In 3.8 per nm² at 2.81–2.97 Å", "structure": {"cell_A": [[6.242, 0.0, 0.0], [-2.948, 12.711, 0.0], [0.0, 0.0, 46.08]], "symbols": "O O O O O O In In In W In In In O O O O O O O O O O O O In In In W In In In O O O O O O O O O O O O In In In W In In In O O O O O O O O O O O O In In In W In In In O O O O O O O O O O O O In In In W In In In O O O O O O O O O O O O In In In W In In In O O O O O O O O O O O O In In In W In In In O O O O O O Sn Co Sn Sn Co Sn Sn Co Sn Sn Co Sn Sn Co Sn Sn Co Sn Sn Co Sn Sn Co Sn Sn Co Sn Sn Co Sn Sn Co Sn Sn Co Sn Sn Co Sn Sn Co Sn Sn Co Sn Sn Co Sn Sn Co Sn Sn Co Sn", "substrate_atoms": 133, "positions_from_the_learned_potential_A": [[-0.43, 6.38, 6.65], [5.17, 1.59, 7.58], [1.93, 10.65, 7.74], [2.1, 3.28, 7.84], [1.59, 7.75, 7.95], [-0.89, 8.85, 7.96], [2.85, 12.51, 8.42], [3.26, 9.07, 8.31], [0.14, 3.16, 8.52], [-0.07, 7.03, 8.19], [0.06, 10.64, 8.64], [2.86, 5.11, 8.63], [3.34, 1.87, 8.74], [0.66, 5.33, 8.87], [4.22, 6.69, 8.82], [-1.97, 11.1, 9.01], [4.47, 3.67, 9.19], [0.9, 12.63, 9.37], [0.83, 1.27, 9.5], [0.08, 7.44, 10.38], [3.11, 8.87, 10.37], [2.82, 5.25, 10.72], [0.09, 10.4, 10.75], [2.84, 2.14, 10.91], [0.36, 3.43, 11.04], [4.12, 7.12, 11.09], [4.28, 3.76, 11.29], [-1.96, 10.51, 11.27], [1.0, 1.67, 11.41], [0.91, 5.64, 11.43], [0.89, 12.36, 11.5], [1.25, 8.91, 11.59], [-1.31, 12.57, 11.71], [5.47, 1.14, 11.8], [-1.09, 5.58, 12.08], [2.41, 10.86, 12.07], [2.16, 7.23, 12.39], [-1.4, 8.67, 12.49], [1.35, 2.01, 13.24], [4.11, 3.4, 13.3], [0.85, 12.51, 13.61], [1.09, 5.03, 13.65], [0.81, 9.43, 13.79], [-1.62, 10.76, 14.03], [4.97, 1.66, 14.11], [2.34, 10.97, 14.2], [-0.94, 5.09, 14.21], [-0.98, 8.97, 14.32], [1.93, 0.14, 14.43], [1.93, 6.96, 14.44], [2.26, 3.56, 14.53], [-0.34, 7.17, 14.61], [3.47, 8.51, 14.85], [6.14, 0.19, 14.99], [3.43, 5.42, 15.03], [3.12, 1.82, 15.34], [-0.37, 3.21, 15.4], [-0.62, 9.3, 16.18], [2.14, 10.7, 16.24], [1.83, 7.09, 16.55], [-0.88, 12.32, 16.59], [1.79, 4.01, 16.73], [-0.64, 5.34, 16.97], [3.0, 8.95, 17.05], [3.32, 5.55, 17.13], [3.33, 12.38, 17.15], [-0.0, 3.55, 17.26], [-0.04, 7.43, 17.37], [2.92, 1.54, 17.38], [0.29, 10.86, 17.46], [0.64, 1.75, 17.55], [4.45, 3.09, 17.78], [4.17, 7.48, 17.92], [4.41, 0.0, 17.97], [1.15, 9.11, 18.27], [-2.33, 10.5, 18.33], [0.37, 3.89, 19.12], [3.13, 5.28, 19.17], [2.81, 1.67, 19.48], [0.11, 6.91, 19.53], [-0.17, 11.3, 19.67], [-2.6, 12.63, 19.9], [3.98, 3.53, 19.99], [4.31, 0.13, 20.07], [4.32, 6.96, 20.08], [-1.97, 10.84, 20.19], [0.94, 2.01, 20.3], [0.95, 8.84, 20.32], [1.27, 5.44, 20.4], [-1.33, 9.05, 20.48], [2.48, 10.38, 20.72], [5.15, 2.06, 20.86], [2.45, 7.29, 20.9], [2.13, 3.69, 21.21], [4.89, 5.08, 21.27], [-1.61, 11.17, 22.08], [1.15, 12.6, 22.13], [0.85, 8.94, 22.43], [1.09, 1.51, 22.49], [0.77, 5.94, 22.72], [-1.63, 7.23, 22.85], [2.02, 10.84, 22.87], [2.35, 7.46, 22.99], [5.28, 1.56, 23.01], [-1.01, 5.45, 23.05], [-1.03, 9.34, 23.2], [1.99, 3.34, 23.26], [-0.7, 12.7, 23.35], [-0.3, 3.69, 23.56], [3.47, 4.92, 23.62], [3.16, 9.37, 23.8], [3.45, 1.84, 23.95], [0.2, 10.92, 24.13], [3.05, 12.37, 24.15], [-0.82, 5.82, 25.05], [2.29, 7.12, 25.07], [1.9, 3.53, 25.4], [-0.95, 8.78, 25.42], [1.86, 0.27, 25.53], [5.62, 1.82, 25.71], [3.08, 5.3, 25.81], [3.24, 1.86, 26.11], [3.22, 8.96, 25.92], [6.17, 0.03, 26.01], [-0.08, 3.94, 25.94], [-0.14, 10.75, 26.17], [0.35, 7.3, 26.06], [-2.35, 10.9, 26.49], [1.54, 12.16, 26.41], [4.32, 4.11, 26.99], [1.37, 8.96, 26.98], [1.11, 5.56, 27.03], [0.44, 0.55, 27.76], [2.89, 7.0, 39.43], [4.6, 5.02, 38.87], [-0.32, 7.45, 38.93], [3.74, 9.18, 37.46], [-1.49, 11.64, 36.98], [3.6, 5.71, 36.67], [-0.53, 7.33, 35.4], [-1.53, 9.84, 35.0], [2.62, 8.16, 34.7], [3.59, 5.52, 33.32], [-1.58, 8.03, 32.98], [3.65, 10.54, 32.68], [2.6, 7.92, 31.28], [4.64, 6.21, 30.99], [-0.51, 8.64, 30.55], [3.53, 10.41, 29.2], [4.66, 4.41, 28.95], [3.8, 6.97, 28.59], [-0.18, 11.23, 39.43], [1.54, 9.26, 38.87], [2.86, 11.69, 38.93], [3.63, 0.7, 37.46], [4.64, 3.17, 36.98], [0.54, 9.95, 36.67], [2.65, 11.57, 35.4], [4.6, 1.37, 35.0], [-0.45, 12.4, 34.7], [0.51, 9.72, 33.34], [1.6, 12.32, 33.02], [3.58, 2.16, 32.66], [-0.5, 12.23, 31.52], [1.58, 10.44, 31.08], [5.48, 0.28, 30.67], [3.46, 1.85, 29.03], [1.64, 8.7, 28.99], [0.32, 11.07, 28.92], [-0.29, 2.76, 39.43], [1.42, 0.79, 38.87], [2.74, 3.21, 38.93], [0.56, 4.94, 37.46], [1.57, 7.41, 36.98], [0.42, 1.47, 36.67], [2.54, 3.1, 35.4], [1.54, 5.6, 35.0], [-0.56, 3.93, 34.7], [0.42, 1.31, 33.35], [1.5, 3.85, 32.99], [0.5, 6.32, 32.64], [-0.56, 3.75, 31.3], [1.5, 2.08, 31.02], [2.6, 4.48, 30.51], [0.58, 6.08, 29.06], [1.38, 0.07, 29.35], [0.47, 2.59, 28.68]], "relaxed_positions_A": [[-0.43, 6.38, 6.65], [5.17, 1.59, 7.58], [1.93, 10.65, 7.74], [2.1, 3.28, 7.84], [1.59, 7.75, 7.95], [-0.89, 8.85, 7.96], [2.85, 12.51, 8.42], [3.26, 9.07, 8.31], [0.14, 3.16, 8.52], [-0.07, 7.03, 8.19], [0.06, 10.64, 8.64], [2.86, 5.11, 8.63], [3.34, 1.87, 8.74], [0.66, 5.33, 8.87], [4.22, 6.69, 8.82], [-1.97, 11.1, 9.01], [4.47, 3.67, 9.19], [0.9, 12.63, 9.37], [0.83, 1.27, 9.5], [0.08, 7.44, 10.38], [3.11, 8.87, 10.37], [2.82, 5.25, 10.72], [0.09, 10.4, 10.75], [2.84, 2.14, 10.91], [0.36, 3.43, 11.04], [4.12, 7.12, 11.09], [4.28, 3.76, 11.29], [-1.96, 10.51, 11.27], [1.0, 1.67, 11.41], [0.91, 5.64, 11.43], [0.89, 12.36, 11.5], [1.25, 8.91, 11.59], [-1.31, 12.57, 11.71], [5.47, 1.14, 11.8], [-1.09, 5.58, 12.08], [2.41, 10.86, 12.07], [2.16, 7.23, 12.39], [-1.4, 8.67, 12.49], [1.35, 2.01, 13.24], [4.11, 3.4, 13.3], [0.85, 12.51, 13.61], [1.09, 5.03, 13.65], [0.81, 9.43, 13.79], [-1.62, 10.76, 14.03], [4.97, 1.66, 14.11], [2.34, 10.97, 14.2], [-0.94, 5.09, 14.21], [-0.98, 8.97, 14.32], [1.93, 0.14, 14.43], [1.93, 6.96, 14.44], [2.26, 3.56, 14.53], [-0.34, 7.17, 14.61], [3.47, 8.51, 14.85], [6.14, 0.19, 14.99], [3.43, 5.42, 15.03], [3.12, 1.82, 15.34], [-0.37, 3.21, 15.4], [-0.62, 9.3, 16.18], [2.14, 10.7, 16.24], [1.83, 7.09, 16.55], [-0.88, 12.32, 16.59], [1.79, 4.01, 16.73], [-0.64, 5.34, 16.97], [3.0, 8.95, 17.05], [3.32, 5.55, 17.13], [3.33, 12.38, 17.15], [0.0, 3.55, 17.26], [-0.04, 7.43, 17.37], [2.92, 1.54, 17.38], [0.29, 10.86, 17.46], [0.64, 1.75, 17.55], [4.45, 3.09, 17.78], [4.17, 7.48, 17.92], [4.41, 0.0, 17.97], [1.15, 9.11, 18.27], [-2.33, 10.5, 18.33], [0.37, 3.89, 19.12], [3.13, 5.28, 19.17], [2.81, 1.67, 19.48], [0.11, 6.91, 19.53], [-0.17, 11.3, 19.67], [-2.6, 12.63, 19.9], [3.98, 3.53, 19.99], [4.31, 0.13, 20.07], [4.32, 6.96, 20.08], [-1.97, 10.84, 20.19], [0.94, 2.01, 20.3], [0.95, 8.84, 20.32], [1.27, 5.44, 20.4], [-1.33, 9.05, 20.48], [2.48, 10.38, 20.72], [5.15, 2.06, 20.86], [2.45, 7.29, 20.9], [2.13, 3.69, 21.21], [4.89, 5.08, 21.27], [-1.56, 11.15, 22.03], [1.12, 12.59, 22.12], [0.86, 8.94, 22.42], [1.1, 1.5, 22.44], [0.8, 5.94, 22.63], [-1.63, 7.21, 22.83], [2.0, 10.85, 22.92], [2.38, 7.44, 22.99], [5.3, 1.52, 23.05], [-0.97, 5.41, 23.09], [-1.03, 9.3, 23.22], [2.0, 3.33, 23.26], [-0.75, 12.7, 23.37], [-0.3, 3.65, 23.43], [3.48, 4.93, 23.63], [3.17, 9.37, 23.79], [3.44, 1.84, 23.92], [0.17, 10.91, 24.14], [3.08, 12.37, 24.08], [-0.68, 5.76, 25.0], [2.29, 7.12, 25.07], [1.89, 3.54, 25.38], [-0.95, 8.74, 25.42], [1.84, 0.34, 25.51], [5.6, 1.84, 25.65], [3.04, 5.3, 25.83], [3.27, 1.85, 26.1], [3.23, 8.95, 25.92], [6.19, 0.04, 26.04], [-0.05, 3.92, 26.1], [-0.12, 10.73, 26.19], [0.37, 7.3, 26.08], [-2.35, 10.91, 26.41], [1.52, 12.23, 26.34], [4.31, 4.2, 27.03], [1.39, 8.99, 26.96], [1.1, 5.6, 27.09], [0.43, 0.53, 27.76], [2.87, 7.01, 39.5], [4.58, 5.04, 38.94], [-0.34, 7.47, 39.0], [3.72, 9.19, 37.53], [-1.51, 11.66, 37.06], [3.58, 5.73, 36.75], [-0.55, 7.35, 35.47], [-1.54, 9.86, 35.08], [2.6, 8.18, 34.77], [3.57, 5.54, 33.38], [-1.58, 8.05, 33.04], [3.64, 10.56, 32.73], [2.58, 7.95, 31.34], [4.62, 6.25, 31.06], [-0.53, 8.67, 30.61], [3.52, 10.42, 29.31], [4.59, 4.5, 29.0], [3.7, 7.01, 28.64], [-0.19, 11.25, 39.5], [1.52, 9.28, 38.94], [2.84, 11.7, 39.0], [3.61, 0.72, 37.53], [4.62, 3.19, 37.06], [0.52, 9.96, 36.75], [2.63, 11.59, 35.47], [4.58, 1.38, 35.08], [-0.47, 12.42, 34.77], [0.49, 9.76, 33.39], [1.59, 12.33, 33.07], [3.57, 2.17, 32.7], [-0.51, 12.26, 31.55], [1.56, 10.45, 31.13], [5.47, 0.3, 30.7], [3.44, 1.88, 29.05], [1.6, 8.71, 29.01], [0.31, 11.07, 28.94], [-0.31, 2.78, 39.5], [1.41, 0.8, 38.94], [2.72, 3.23, 39.0], [0.55, 4.96, 37.53], [1.56, 7.42, 37.06], [0.41, 1.49, 36.75], [2.52, 3.11, 35.47], [1.52, 5.62, 35.08], [-0.58, 3.94, 34.77], [0.4, 1.34, 33.38], [1.5, 3.84, 33.05], [0.48, 6.33, 32.69], [-0.59, 3.78, 31.34], [1.47, 2.11, 31.03], [2.55, 4.51, 30.57], [0.54, 6.12, 29.14], [1.36, 0.07, 29.35], [0.44, 2.63, 28.73]], "largest_force_eV_per_A": 0.044}, "notes_on_the_results": {"warnings": ["In₆WO₁₂'s bare levels, and so the dipole, are those of its partly filled plane, and may be far from a real surface's. So may the line-up, where the crystals hardly bond."]}, "run_times": ["structure search with the learned potential PET-MAD and D3 (187 atoms): 766 s on 16 vCPUs (AMD EPYC).", "r²SCAN+rVV10 potentials and edges of a bulk crystal in our DFT code (19 atoms): 9 s on 16 vCPUs (Intel Xeon).", "HSE06 band edges of a bulk crystal in our DFT code (19 atoms): 12 s on 60 vCPUs (AMD EPYC).", "r²SCAN+rVV10 relaxation of a slab in our DFT code, 5 runs (54 to 187 atoms): 94 to 1,071 s each on 16 vCPUs (AMD EPYC).", "r²SCAN+rVV10 single point of a slab in our DFT code, 2 runs (187 atoms): 442 to 487 s each on 60 vCPUs (AMD EPYC).", "r²SCAN+rVV10 single point of a slab in our DFT code, 3 runs (54 to 133 atoms): 104 to 321 s each on 16 vCPUs (AMD EPYC)."]}